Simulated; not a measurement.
{"formula": "Y7Pt2S2", "space_group": "Imm2", "property": "Bader charges", "method": {"name": "r²SCAN, with Bader's analysis of the density", "program": "our DFT code", "known_error": "In our tests on over 100 crystals, our DFT code's and VASP's mean charges of an element differed by 0.01 e in the median, and by about 0.3 e at most, in perchlorates, where our DFT code's match a calculation with all the electrons."}, "notes": ["Sites are numbered by element in the order of the structure's list, and are given only where an element's atoms differ by 0.05 e or more.", "A Bader charge is not an oxidation state: in a salt it's usually smaller, and in an alloy it also counts how the atoms share the space.", "Our own script averages the atoms' charges, and gives any maximum of the density on a bond between two like atoms of a non-metal or metalloid to those atoms.", "Electrons between the atoms, as in an electride, count as an atom's unless the density has a maximum there.", "The values leave out spin–orbit coupling."], "structure": {"cell": {"a": 3.86, "b": 15.038, "c": 9.335}, "sites": [["Y", "2a", 0, 0, 0], ["Y", "4d", 0, 0.1183, 0.3872], ["Y", "4d", 0, 0.3169, 0.5987], ["Y", "4d", 0, 0.3706, 0.2359], ["Pt", "4d", 0, 0.2393, 0.8946], ["S", "2a", 0, 0, 0.6301], ["S", "2b", 0, 0.5, 0.7371]], "relaxed_in": "r²SCAN", "starting_structure": "a guess, made by putting other elements into a structure that a learned potential had relaxed, and scaling its cell"}, "values": {"mean_charges_e": {"Y": 1.39, "Pt": -3.05, "S": -1.68}, "charges_of_unlike_sites_e": {"Y1": 1.11, "Y2": 1.52, "Y3": 1.34, "Y4": 1.47}, "mean_basin_volumes_Å3": {"Y": 18.8, "Pt": 39.2, "S": 29.0}, "electrons_outside_the_atoms_per_formula_unit": 0.31}, "ground_state": {"method": "r²SCAN", "program": "our DFT code", "energy_above_hull_meV_per_atom": 70, "magnetic_order": "none"}, "notes_on_the_results": {"notes": ["The density has maxima away from the nuclei, whose 0.31 electrons per formula unit belong to no atom."]}, "run_times": {"this_property": ["Our DFT code, r²SCAN single point with Bader charges (11 atoms, 400 k-points): 16 s on 16 vCPUs (AMD EPYC)."]}}